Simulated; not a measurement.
{"formula": "AlTiNbO6", "space_group": "P4_2nm", "property": "phonon spectrum", "method": {"name": "harmonic phonons by finite displacements in r²SCAN", "program": "Our DFT code for the forces and phonopy 4.13 for the interpolation, with our own scripts for the force constants and sums", "known_error": "In our tests of r²SCAN, 11 of 136 crystals with a measured structure had an imaginary mode, and in 7 crystals whose lowest mode was at 20i to 73i cm⁻¹, VASP's lay within 9 cm⁻¹ of it."}, "notes": ["The force constants are from frozen waves at 6 distinct wavevectors, on a superlattice that is at least 9 Å across.", "The LO–TO splitting is from Born charges and ε∞ found by perturbation theory in our DFT code with r²SCAN.", "The zone's boundary is listed only where a wave doubles the cell.", "The dispersion's lines are in the reciprocal axes of the conventional cell, and run from Γ up to the wave that doubles the primitive cell. A point with * is interpolated, which is least sure for the lowest branches, and can make a real mode imaginary. At ζ = 0 the longitudinal modes have their shift for that direction. On a superlattice under 10 Å across, a low mode with * can be off by half or more, as one was in our test of HfVGe.", "A negative frequency is an imaginary one.", "The remaining notes are on the crystal's structure and ground state.", "The gap in r²SCAN is typically 20 to 30% too narrow, by our tests."], "caution": "Some of these results are doubtful; see the notes after them.", "values": {"has_imaginary_modes": true, "most_imaginary_frequency_cm-1": -94, "most_imaginary_at": "M", "highest_frequency_cm-1": 844, "optical_frequencies_at_gamma_cm-1": [-91, -91, 155, 170, 170, 183, 203, 203, 223, 229, 260, 270, 270, 299, 299, 330, 331, 331, 352, 352, 378, 378, 385, 385, 397, 397, 406, 411, 437, 437, 455, 467, 469, 469, 476, 503, 503, 510, 540, 540, 548, 562, 594, 594, 633, 638, 698, 725, 755, 804, 844], "frequencies_at_zone_boundary_cm-1": {"M": [-94, -94, 90, 90, 133, 133, 164, 164, 197, 197, 270, 270, 276, 276, 305, 305, 312, 312, 332, 332, 337, 337, 351, 351, 354, 354, 365, 365, 384, 384, 400, 400, 456, 456, 458, 458, 486, 486, 488, 488, 499, 499, 519, 519, 588, 588, 616, 616, 708, 708, 774, 774, 815, 815], "Z": [-86, -86, 69, 69, 131, 131, 176, 176, 181, 181, 218, 218, 267, 267, 281, 281, 293, 293, 325, 325, 332, 332, 350, 350, 388, 388, 419, 419, 437, 437, 440, 440, 461, 461, 462, 462, 493, 493, 503, 503, 536, 536, 556, 556, 594, 594, 637, 637, 694, 694, 774, 774, 836, 836], "A": [-82, -82, 82, 82, 158, 158, 203, 204, 228, 228, 254, 254, 278, 278, 286, 286, 289, 296, 302, 305, 314, 314, 336, 338, 347, 347, 377, 393, 396, 396, 444, 444, 457, 457, 467, 468, 473, 473, 488, 493, 507, 507, 508, 524, 583, 583, 613, 613, 699, 710, 773, 780, 805, 822], "X": [-28, -28, 146, 146, 178, 178, 190, 190, 205, 205, 221, 221, 266, 266, 277, 277, 287, 287, 295, 295, 351, 351, 360, 360, 388, 388, 390, 390, 411, 411, 415, 415, 443, 443, 478, 478, 495, 495, 519, 519, 526, 526, 576, 576, 596, 596, 643, 643, 698, 698, 763, 763, 830, 830], "R": [52, 52, 127, 127, 172, 172, 193, 193, 209, 209, 238, 238, 254, 254, 275, 275, 290, 290, 323, 323, 343, 343, 348, 348, 362, 362, 391, 391, 411, 411, 423, 423, 434, 434, 486, 486, 503, 503, 524, 524, 535, 535, 570, 570, 602, 602, 641, 641, 686, 686, 777, 777, 820, 820]}, "dispersion_cm-1": {"(ζ, 0, 0)": {"ζ = 0": [-91, -89, 0, 0, 0, 155, 170, 183, 192, 203, 223, 229, 260, 264, 270, 298, 299, 323, 330, 331, 340, 352, 378, 378, 385, 385, 394, 397, 406, 411, 435, 437, 446, 455, 467, 469, 470, 476, 503, 510, 529, 540, 548, 562, 589, 594, 633, 638, 698, 725, 755, 804, 818, 844], "ζ = 1/4*": [-64, -40, 85, 114, 136, 162, 179, 190, 191, 207, 210, 236, 242, 263, 273, 286, 299, 301, 321, 327, 337, 361, 366, 369, 375, 385, 387, 398, 413, 427, 431, 433, 440, 451, 461, 474, 477, 489, 504, 512, 528, 531, 556, 569, 595, 610, 633, 640, 690, 724, 742, 794, 824, 839], "ζ = 1/2": [-28, -28, 146, 146, 178, 178, 190, 190, 205, 205, 221, 221, 266, 266, 277, 277, 287, 287, 295, 295, 351, 351, 360, 360, 388, 388, 390, 390, 411, 411, 415, 415, 443, 443, 478, 478, 495, 495, 519, 519, 526, 526, 576, 576, 596, 596, 643, 643, 698, 698, 763, 763, 830, 830]}, "(ζ, ζ, 0)": {"ζ = 0": [-91, -89, 0, 0, 0, 155, 170, 183, 192, 203, 223, 229, 260, 264, 270, 298, 299, 323, 330, 331, 340, 352, 378, 378, 385, 385, 394, 397, 406, 411, 435, 437, 446, 455, 467, 469, 470, 476, 503, 510, 529, 540, 548, 562, 589, 594, 633, 638, 698, 725, 755, 804, 818, 844], "ζ = 1/4*": [-75, -42, 91, 112, 143, 175, 177, 201, 206, 206, 221, 249, 250, 251, 265, 293, 298, 311, 318, 323, 341, 346, 354, 357, 376, 383, 388, 399, 405, 409, 413, 418, 439, 452, 459, 481, 483, 487, 493, 507, 514, 540, 556, 571, 586, 600, 603, 640, 685, 724, 751, 789, 832, 834], "ζ = 1/2": [-94, -94, 90, 90, 133, 133, 164, 164, 197, 197, 270, 270, 276, 276, 305, 305, 312, 312, 332, 332, 337, 337, 351, 351, 354, 354, 365, 365, 384, 384, 400, 400, 456, 456, 458, 458, 486, 486, 488, 488, 499, 499, 519, 519, 588, 588, 616, 616, 708, 708, 774, 774, 815, 815]}, "(0, 0, ζ)": {"ζ = 0": [-91, -91, 0, 0, 0, 155, 170, 170, 183, 203, 203, 223, 260, 270, 270, 299, 299, 330, 331, 331, 352, 352, 378, 378, 382, 385, 397, 397, 406, 411, 437, 437, 455, 456, 467, 469, 469, 503, 503, 510, 540, 540, 548, 562, 594, 594, 633, 638, 684, 725, 755, 780, 827, 844], "ζ = 1/4*": [-89, -89, 46, 46, 97, 152, 152, 160, 200, 202, 210, 210, 273, 273, 286, 286, 286, 295, 334, 334, 348, 349, 349, 361, 386, 386, 405, 405, 423, 436, 437, 437, 451, 466, 466, 467, 475, 503, 503, 506, 538, 538, 551, 560, 594, 594, 634, 638, 685, 713, 764, 778, 830, 842], "ζ = 1/2": [-86, -86, 69, 69, 131, 131, 176, 176, 181, 181, 218, 218, 267, 267, 281, 281, 293, 293, 325, 325, 332, 332, 350, 350, 388, 388, 419, 419, 437, 437, 440, 440, 461, 461, 462, 462, 493, 493, 503, 503, 536, 536, 556, 556, 594, 594, 637, 637, 694, 694, 774, 774, 836, 836]}}, "density_of_states": {"bin_width_cm-1": 50, "percent_of_modes": [1, 1, 3, 7, 8, 9, 11, 10, 10, 9, 8, 6, 4, 2, 2, 3, 4], "percent_imaginary": 2.6}, "mean_frequency_cm-1": null, "zero_point_energy_meV_per_atom": null, "vibrational_entropy_J_per_K_mol_atoms": null, "isochoric_heat_capacity_J_per_K_mol_atoms": null}, "structure": {"cell": {"a": 4.578, "c": 8.86}, "sites": [["Al", "2a", 0, 0, 0], ["Ti", "2a", 0, 0, 0.3308], ["Nb", "2a", 0, 0, 0.666], ["O", "4c", 0.1913, 0.1913, 0.1625], ["O", "4c", 0.1953, 0.1953, 0.8384], ["O", "4c", 0.2006, 0.2006, 0.4989]], "relaxed_in": "r²SCAN", "starting_structure": "a guess, made by putting other elements into a known structure and scaling its cell"}, "ground_state": {"method": "r²SCAN", "program": "our DFT code", "energy_above_hull_meV_per_atom": 36, "magnetic_order": "none"}, "notes_on_the_results": {"notes": ["There are imaginary modes at 5 of the 6 wavevectors that were calculated. The lowest calculated mode is 94i cm⁻¹ at M. It has 60% of its kinetic energy on Nb and 39% on Ti, and moves the atoms mostly perpendicular to c. Ti moves furthest. So the crystal would distort at 0 K, unless zero-point motion prevents it. Heat can make such a structure stable, which harmonic phonons can't show.", "The optical frequencies at Γ are without the shift of the longitudinal modes, which takes none above the highest.", "The sums over the modes don't count as values, since they need every mode to be real. With every imaginary mode, which is 2.6% of all, taken as a real one of the same size, the sums over the zone give a mean frequency of 404 cm⁻¹, a zero-point energy of 75.2 meV per atom, and at 298 K an entropy of 16.2 and a heat capacity of 18.0 J/(K·mol of atoms). The lowest gap in the spectrum runs from 645 to 683 cm⁻¹."]}, "run_times": {"this_property": ["Our DFT code, r²SCAN single point (18 atoms, 128 k-points): 15 s on 4 vCPUs (AMD EPYC).", "Our DFT code, r²SCAN single point, 73 runs: from 7 s (18 atoms, 128 k-points) to 28 s (36 atoms, 64 k-points) on 16 vCPUs (AMD EPYC), summing to 22 min.", "Our DFT code, r²SCAN DFPT permittivity and Born charges with their ground state (18 atoms, 72 k-points, further k-points of its own for the field's response): 12 s on 16 vCPUs (AMD EPYC).", "phonopy, phonon spectrum and thermal properties from given force constants (18 atoms): 3 s on 4 vCPUs (AMD EPYC).", "phonopy, phonon density of states from given force constants (18 atoms): 2 s on 4 vCPUs (AMD EPYC).", "phonopy, phonon dispersion from given force constants (18 atoms): 1 s on 4 vCPUs (AMD EPYC).", "Together these used 6.0 vCPU-hours."]}}